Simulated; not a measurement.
{"series": "added HCl (3 for each (1×1) cell), on bare (111) faces of the class: oxide", "what_changes": "the material, and with it the slab's cell and thickness", "about": "These values are gathered from the members' own records, and the series may have further members that aren't given here. A pair of members is compared in the methods that have both. The methods disagree on it if two put it in opposite orders, each by more than any stated margin, and it's otherwise too close to tell if one is within that margin. Signs are counted likewise. A percentage is null where the mean size is within the margin. Agreement between methods doesn't show that they're right.", "quantities": [{"quantity": "the mean energy of HCl(g) → HCl(surface, split or whole), in eV", "methods_and_checks": ["r²SCAN+rVV10, on the lowest structures that a search on learned potentials and DFT's relaxations found. A mean or a change counts from the starting surface. RPBE, rev-vdW-DF2 and HSE06 are single points on the r²SCAN+rVV10 structures and lattice, and of those only rev-vdW-DF2 has dispersion. The cell keeps the untreated lattice, so a modified layer can be strained. Energies have no zero-point, thermal or spin–orbit terms, and none is a barrier. These values haven't been checked against measurements."], "members": [{"member": "bare Cu₂O(111), at 9.7 per nm²", "note": "Back bonds broken in the cell: 30. Added atoms that lie beneath a neighbour, other than H on N, O or a halogen: 5. Atoms other than H, N, O, S and halogens that lie over 1.2 Å from the starting places that they best match: 10 Cu (up to 4.9 Å; 8 lifted by over 1.5 Å, and at most 4.5). With so many moved, another matching of the atoms could give far fewer broken and new bonds. Still whole: 0 of the 12 HCl. New bonds among the surface's own atoms: 8 Cu–Cu and 2 Cu–O. These changes count from a shifted, turned or mirrored copy of the starting surface, which is nearer to this structure. Formed, and still on the surface: 4 H₂O (4 bonded to an atom of the surface).", "r²SCAN+rVV10": -1.42, "RPBE": -0.92, "rev-vdW-DF2": -1.28, "HSE06": -1.39}, {"member": "bare bixbyite In₂O₃(111), at 1.7 per nm²", "note": "The added atoms lie on the surface, and break none of its back bonds. Still whole: 0 of the 3 HCl.", "r²SCAN+rVV10": -2.67, "RPBE": -1.79, "rev-vdW-DF2": -2.31, "HSE06": -2.33}, {"member": "bare bixbyite Y₂O₃(111), at 1.5 per nm²", "note": "The added atoms lie on the surface, and break none of its back bonds. Still whole: 0 of the 3 HCl.", "r²SCAN+rVV10": -3.4, "RPBE": -2.61, "rev-vdW-DF2": -3.08, "HSE06": -3.1}], "agreement": {"margin": 0.03, "all methods": {"on_each_member's_sign": {"agree": 3, "disagree": 0}, "on_each_pair's_order": {"agree": 3, "disagree": 0}}, "RPBE against r²SCAN+rVV10": {"on_each_member's_sign": {"agree": 3, "disagree": 0}, "on_each_pair's_order": {"agree": 3, "disagree": 0}, "mean_difference": 0.723, "mean_absolute_difference_as_percent_of_the_mean_size": 29.0, "mean_absolute_difference_in_changes_between_members_as_percent_of_their_mean_size": 19.2}, "rev-vdW-DF2 against r²SCAN+rVV10": {"on_each_member's_sign": {"agree": 3, "disagree": 0}, "on_each_pair's_order": {"agree": 3, "disagree": 0}, "mean_difference": 0.273, "mean_absolute_difference_as_percent_of_the_mean_size": 10.9, "mean_absolute_difference_in_changes_between_members_as_percent_of_their_mean_size": 11.1}, "HSE06 against r²SCAN+rVV10": {"on_each_member's_sign": {"agree": 3, "disagree": 0}, "on_each_pair's_order": {"agree": 3, "disagree": 0}, "mean_difference": 0.223, "mean_absolute_difference_as_percent_of_the_mean_size": 8.9, "mean_absolute_difference_in_changes_between_members_as_percent_of_their_mean_size": 15.7}}}, {"quantity": "the rise of the vacuum level over the slab's inside, in eV", "methods_and_checks": [{"for": ["bare Cu₂O(111), at 9.7 per nm²"], "about": "r²SCAN+rVV10, on the lowest structures that a search on learned potentials and DFT's relaxations found. A mean or a change counts from the starting surface. RPBE, rev-vdW-DF2 and HSE06 are single points on the r²SCAN+rVV10 structures and lattice, and of those only rev-vdW-DF2 has dispersion. The cell keeps the untreated lattice, so a modified layer can be strained. Energies have no zero-point, thermal or spin–orbit terms, and none is a barrier. These values haven't been checked against measurements. A rebuilt layer's shift of levels depends on the structure that its search ended in, which all the methods share. In 76 such layers a second search moved it by a mean 22% (0.24 eV) in r²SCAN+rVV10, and by up to 2 eV, with a change of sign. It moved 78 plain overlayers' shifts by a mean 4%, and seven of those by 0.05 to 0.5 eV."}, {"for": ["bare bixbyite In₂O₃(111), at 1.7 per nm²", "bare bixbyite Y₂O₃(111), at 1.5 per nm²"], "about": "r²SCAN+rVV10, on the lowest structures that a search on learned potentials and DFT's relaxations found. A mean or a change counts from the starting surface. RPBE, rev-vdW-DF2 and HSE06 are single points on the r²SCAN+rVV10 structures and lattice, and of those only rev-vdW-DF2 has dispersion. The cell keeps the untreated lattice, so a modified layer can be strained. Energies have no zero-point, thermal or spin–orbit terms, and none is a barrier. These values haven't been checked against measurements."}], "members": [{"member": "bare Cu₂O(111), at 9.7 per nm²", "r²SCAN+rVV10": 0.43, "RPBE": 0.5, "rev-vdW-DF2": 0.4, "HSE06": 0.71}, {"member": "bare bixbyite In₂O₃(111), at 1.7 per nm²", "r²SCAN+rVV10": -0.05, "RPBE": 0.0, "rev-vdW-DF2": -0.07, "HSE06": -0.01}, {"member": "bare bixbyite Y₂O₃(111), at 1.5 per nm²", "r²SCAN+rVV10": 0.2, "RPBE": 0.23, "rev-vdW-DF2": 0.16, "HSE06": 0.21}], "agreement": {"margin": 0.03, "all methods": {"on_each_member's_sign": {"agree": 2, "disagree": 0, "too_close_to_tell": 1}, "on_each_pair's_order": {"agree": 3, "disagree": 0}}, "RPBE against r²SCAN+rVV10": {"on_each_member's_sign": {"agree": 2, "disagree": 0, "too_close_to_tell": 1}, "on_each_pair's_order": {"agree": 3, "disagree": 0}, "mean_difference": 0.05, "mean_absolute_difference_as_percent_of_the_mean_size": 22.1, "mean_absolute_difference_in_changes_between_members_as_percent_of_their_mean_size": 8.3}, "rev-vdW-DF2 against r²SCAN+rVV10": {"on_each_member's_sign": {"agree": 3, "disagree": 0}, "on_each_pair's_order": {"agree": 3, "disagree": 0}, "mean_difference": -0.03, "mean_absolute_difference_as_percent_of_the_mean_size": 13.2, "mean_absolute_difference_in_changes_between_members_as_percent_of_their_mean_size": 4.2}, "HSE06 against r²SCAN+rVV10": {"on_each_member's_sign": {"agree": 2, "disagree": 0, "too_close_to_tell": 1}, "on_each_pair's_order": {"agree": 3, "disagree": 0}, "mean_difference": 0.11, "mean_absolute_difference_as_percent_of_the_mean_size": 48.5, "mean_absolute_difference_in_changes_between_members_as_percent_of_their_mean_size": 56.3}}}]}